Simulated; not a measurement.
{"series": "Reactions of Mo(N(CH3)2)4 in the gas: exchange at Mo–N(CH3)2", "what_changes": "the other molecule", "about": "These values are gathered from the members' own records, and the series may have further members that aren't given here. A pair of members is compared in the methods that have both. The methods disagree on it if two put it in opposite orders, each by more than any stated margin, and it's otherwise too close to tell if one is within that margin. Signs are counted likewise. A percentage is null where the mean size is within the margin. Agreement between methods doesn't show that they're right.", "quantities": [{"quantity": "the reaction's enthalpy at 298 K, in kJ/mol", "methods_and_checks": ["Single points in def2-TZVPD in PySCF, on ωB97X-D3(BJ) structures (or in a few cases ωB97X-V's) that the learned potential OrbMol-v2 proposed, with harmonic thermal terms. Each is one reaction of free molecules in the gas, which was listed by rule, and the pair may react faster in another way. Against measurements on small molecules, ωB97M-V missed three of our five marks. Its reaction enthalpies are off by 7 kJ/mol on average (8%) in 27 cases with no transition metal, which passed, and by 20 (24%) in 14 with one, which missed. Its 16 rates of abstraction are off threefold on average, which passed. Its 12 other rates are off twentyfold, and their changes between like cases by 106%, which missed. The worst are its only two of transition metals: Ti(NMe2)4 with NH3 is ten million times too slow, for no known reason, and Fe(CO)4 with H2, which changes spin, 20,000 times too fast. Its 20 activation energies are off by 7 kJ/mol (42%), which missed. In that order CCSD(T), which lacks that Ti case, is off by 6%, 16%, elevenfold, eightfold and 21%. Four more cases have no calculated rate. Nearly all the rates are of silanes and germanes, and none is of Mo, W, Ru, Rh or Ir, nor of an exchange between centres, a silylation, an addition to an oxo or a transfer of O."], "members": [{"member": "Mo(N(CH3)2)4 + (CH3)2NNH2 → Mo(CH3N(CH3)NH)(N(CH3)2)3 + HN(CH3)2", "note": "Its own record has doubts.", "ωB97M-V": -7.7, "PW6B95-D3(BJ)": -6.4, "PBE0-D3(BJ)": 1.6, "r²SCAN-D4": -0.6}, {"member": "Mo(N(CH3)2)4 + (CH3)3CNH2 → Mo((CH3)3CNH)(N(CH3)2)3 + HN(CH3)2", "note": "Its own record has doubts.", "ωB97M-V": 3.2, "PW6B95-D3(BJ)": 0.9, "PBE0-D3(BJ)": 4.7, "r²SCAN-D4": 6.2}, {"member": "Mo(N(CH3)2)4 + Al(C2H5)3 → Mo(N(CH3)2)3(C2H5) + Al(N(CH3)2)(C2H5)2", "note": "Its own record has doubts.", "ωB97M-V": -4.6, "PW6B95-D3(BJ)": -5.2, "PBE0-D3(BJ)": -2.1, "r²SCAN-D4": -3.8}, {"member": "Mo(N(CH3)2)4 + Al(CH3)2Cl → Mo(N(CH3)2)3Cl + Al(N(CH3)2)(CH3)2", "ωB97M-V": 8.4, "PW6B95-D3(BJ)": 6.1, "PBE0-D3(BJ)": 10.7, "r²SCAN-D4": 8.6}, {"member": "Mo(N(CH3)2)4 + Al(CH3)3 → Mo(N(CH3)2)3(CH3) + Al(N(CH3)2)(CH3)2", "note": "Its own record has doubts.", "ωB97M-V": 2.8, "PW6B95-D3(BJ)": 4.1, "PBE0-D3(BJ)": 6.8, "r²SCAN-D4": 5.2}, {"member": "Mo(N(CH3)2)4 + AlCl3 → Mo(N(CH3)2)3Cl + Al(N(CH3)2)Cl2", "note": "Its own record has doubts.", "ωB97M-V": -14.8, "PW6B95-D3(BJ)": -17.7, "PBE0-D3(BJ)": -13.5, "r²SCAN-D4": -13.9}, {"member": "Mo(N(CH3)2)4 + AlH(CH3)2 → MoH(N(CH3)2)3 + Al(N(CH3)2)(CH3)2 (MoH(N(CH3)2)3 as a triplet)", "note": "Its own record has doubts.", "ωB97M-V": -17.8, "PW6B95-D3(BJ)": -11.0, "PBE0-D3(BJ)": -18.9, "r²SCAN-D4": -25.6}, {"member": "Mo(N(CH3)2)4 + AlH3 → MoH(N(CH3)2)3 + AlH2(N(CH3)2) (MoH(N(CH3)2)3 as a triplet)", "note": "Its own record has doubts.", "ωB97M-V": -20.1, "PW6B95-D3(BJ)": -14.5, "PBE0-D3(BJ)": -22.3, "r²SCAN-D4": -29.6}, {"member": "Mo(N(CH3)2)4 + AlI3 → Mo(N(CH3)2)3I + Al(N(CH3)2)I2", "note": "Its own record has doubts.", "ωB97M-V": -32.2, "PW6B95-D3(BJ)": -33.1, "PBE0-D3(BJ)": -29.2, "r²SCAN-D4": -30.2}, {"member": "Mo(N(CH3)2)4 + BCl3 → Mo(N(CH3)2)3Cl + BCl2N(CH3)2", "note": "Its own record has doubts.", "ωB97M-V": -133.2, "PW6B95-D3(BJ)": -136.0, "PBE0-D3(BJ)": -131.0, "r²SCAN-D4": -129.7}, {"member": "Mo(N(CH3)2)4 + BH3 → MoH(N(CH3)2)3 + BH2N(CH3)2 (MoH(N(CH3)2)3 as a triplet)", "note": "Its own record has doubts.", "ωB97M-V": -89.5, "PW6B95-D3(BJ)": -86.9, "PBE0-D3(BJ)": -95.3, "r²SCAN-D4": -97.6}, {"member": "Mo(N(CH3)2)4 + CH3CH(CH3)OH → Mo(CH3CH(CH3)O)(N(CH3)2)3 + HN(CH3)2", "ωB97M-V": -23.7, "PW6B95-D3(BJ)": -25.4, "PBE0-D3(BJ)": -17.5, "r²SCAN-D4": -21.9}, {"member": "Mo(N(CH3)2)4 + CH3OH → Mo(N(CH3)2)3(CH3O) + HN(CH3)2", "ωB97M-V": -17.4, "PW6B95-D3(BJ)": -16.5, "PBE0-D3(BJ)": -12.5, "r²SCAN-D4": -18.5}, {"member": "Mo(N(CH3)2)4 + H2O2 → Mo(N(CH3)2)3(OOH) + HN(CH3)2", "note": "Its own record has doubts.", "ωB97M-V": -41.0, "PW6B95-D3(BJ)": -45.7, "PBE0-D3(BJ)": -42.7, "r²SCAN-D4": -67.7}, {"member": "Mo(N(CH3)2)4 + HCOOH → Mo(N(CH3)2)3(HCOO) + HN(CH3)2", "ωB97M-V": -54.9, "PW6B95-D3(BJ)": -54.8, "PBE0-D3(BJ)": -42.8, "r²SCAN-D4": -53.7}, {"member": "Mo(N(CH3)2)4 + HCl → Mo(N(CH3)2)3Cl + HN(CH3)2", "note": "Its own record has doubts.", "ωB97M-V": -65.1, "PW6B95-D3(BJ)": -69.3, "PBE0-D3(BJ)": -65.4, "r²SCAN-D4": -66.1}, {"member": "Mo(N(CH3)2)4 + HI → Mo(N(CH3)2)3I + HN(CH3)2", "ωB97M-V": -70.7, "PW6B95-D3(BJ)": -78.1, "PBE0-D3(BJ)": -76.5, "r²SCAN-D4": -71.9}, {"member": "Mo(N(CH3)2)4 + N2H4 → Mo(N(CH3)2)3(NH2NH) + HN(CH3)2", "ωB97M-V": -2.3, "PW6B95-D3(BJ)": -2.3, "PBE0-D3(BJ)": 4.0, "r²SCAN-D4": 0.6}, {"member": "Mo(N(CH3)2)4 + Si2H6 → Mo(N(CH3)2)3(SiH3) + SiH3N(CH3)2 (Mo(N(CH3)2)3(SiH3) as a triplet)", "note": "Its own record has doubts.", "ωB97M-V": 4.3, "PW6B95-D3(BJ)": 10.8, "PBE0-D3(BJ)": 6.2, "r²SCAN-D4": 1.9}, {"member": "Mo(N(CH3)2)4 + Si2H6 → MoH(N(CH3)2)3 + CH3N(CH3)SiH2SiH3 (MoH(N(CH3)2)3 as a triplet)", "note": "Its own record has doubts.", "ωB97M-V": 37.2, "PW6B95-D3(BJ)": 45.3, "PBE0-D3(BJ)": 36.4, "r²SCAN-D4": 35.0}, {"member": "Mo(N(CH3)2)4 + SiCl4 → Mo(N(CH3)2)3Cl + SiCl3N(CH3)2", "ωB97M-V": -57.3, "PW6B95-D3(BJ)": -58.5, "PBE0-D3(BJ)": -54.7, "r²SCAN-D4": -54.1}, {"member": "Mo(N(CH3)2)4 + SiH(CH3)3 → MoH(N(CH3)2)3 + Si(CH3)3(N(CH3)2) (MoH(N(CH3)2)3 as a triplet)", "note": "Its own record has doubts.", "ωB97M-V": 20.3, "PW6B95-D3(BJ)": 31.4, "PBE0-D3(BJ)": 21.5, "r²SCAN-D4": 18.6}, {"member": "Mo(N(CH3)2)4 + SiH2Cl2 → Mo(N(CH3)2)3(SiHCl2) + HN(CH3)2", "note": "Its own record has doubts.", "ωB97M-V": 27.5, "PW6B95-D3(BJ)": 15.6, "PBE0-D3(BJ)": 12.2, "r²SCAN-D4": 17.0}, {"member": "Mo(N(CH3)2)4 + SiH2Cl2 → Mo(N(CH3)2)3Cl + SiH2ClN(CH3)2", "ωB97M-V": -45.4, "PW6B95-D3(BJ)": -46.8, "PBE0-D3(BJ)": -43.3, "r²SCAN-D4": -43.4}, {"member": "Mo(N(CH3)2)4 + SiH2Cl2 → MoH(N(CH3)2)3 + SiHCl2N(CH3)2 (MoH(N(CH3)2)3 as a triplet)", "ωB97M-V": 0.2, "PW6B95-D3(BJ)": 9.1, "PBE0-D3(BJ)": -0.3, "r²SCAN-D4": -2.9}, {"member": "Mo(N(CH3)2)4 + SiH2I2 → Mo(N(CH3)2)3I + SiH2IN(CH3)2", "note": "Its own record has doubts.", "ωB97M-V": -68.9, "PW6B95-D3(BJ)": -69.2, "PBE0-D3(BJ)": -65.8, "r²SCAN-D4": -66.4}, {"member": "Mo(N(CH3)2)4 + SiH4 → Mo(N(CH3)2)3(SiH3) + HN(CH3)2 (Mo(N(CH3)2)3(SiH3) as a triplet)", "note": "Its own record has doubts.", "ωB97M-V": 57.5, "PW6B95-D3(BJ)": 55.6, "PBE0-D3(BJ)": 42.0, "r²SCAN-D4": 45.1}, {"member": "Mo(N(CH3)2)4 + SiHCl3 → Mo(N(CH3)2)3(SiCl3) + HN(CH3)2", "ωB97M-V": 10.7, "PW6B95-D3(BJ)": -1.7, "PBE0-D3(BJ)": -4.3, "r²SCAN-D4": 2.1}, {"member": "Mo(N(CH3)2)4 + TiCl4 → Mo(N(CH3)2)3Cl + Ti(N(CH3)2)Cl3", "note": "Its own record has doubts.", "ωB97M-V": -41.1, "PW6B95-D3(BJ)": -40.6, "PBE0-D3(BJ)": -38.0, "r²SCAN-D4": -35.1}, {"member": "Mo(N(CH3)2)4 + Zn(C2H5)2 → Mo(N(CH3)2)3(C2H5) + Zn(N(CH3)2)(C2H5)", "note": "Its own record has doubts.", "ωB97M-V": 59.5, "PW6B95-D3(BJ)": 59.9, "PBE0-D3(BJ)": 59.8, "r²SCAN-D4": 58.4}], "agreement": {"margin": 4.0, "all methods": {"on_each_member's_sign": {"agree": 22, "disagree": 1, "too_close_to_tell": 7}, "on_each_pair's_order": {"agree": 382, "disagree": 18, "too_close_to_tell": 35}}, "PW6B95-D3(BJ) against ωB97M-V": {"on_each_member's_sign": {"agree": 25, "disagree": 0, "too_close_to_tell": 5}, "on_each_pair's_order": {"agree": 401, "disagree": 5, "too_close_to_tell": 29}, "mean_difference": -0.16, "mean_absolute_difference_as_percent_of_the_mean_size": 10.9, "mean_absolute_difference_in_changes_between_members_as_percent_of_their_mean_size": 12.1}, "PBE0-D3(BJ) against ωB97M-V": {"on_each_member's_sign": {"agree": 23, "disagree": 1, "too_close_to_tell": 6}, "on_each_pair's_order": {"agree": 393, "disagree": 6, "too_close_to_tell": 36}, "mean_difference": 0.197, "mean_absolute_difference_as_percent_of_the_mean_size": 12.9, "mean_absolute_difference_in_changes_between_members_as_percent_of_their_mean_size": 13.8}, "r²SCAN-D4 against ωB97M-V": {"on_each_member's_sign": {"agree": 22, "disagree": 0, "too_close_to_tell": 8}, "on_each_pair's_order": {"agree": 394, "disagree": 4, "too_close_to_tell": 37}, "mean_difference": -1.93, "mean_absolute_difference_as_percent_of_the_mean_size": 13.2, "mean_absolute_difference_in_changes_between_members_as_percent_of_their_mean_size": 14.3}}}, {"quantity": "the enthalpy of the fastest path's highest saddle over the free reactants at 298 K, in kJ/mol", "methods_and_checks": ["Single points in def2-TZVPD in PySCF, on ωB97X-D3(BJ) structures (or in a few cases ωB97X-V's) that the learned potential OrbMol-v2 proposed, with harmonic thermal terms. Each is one reaction of free molecules in the gas, which was listed by rule, and the pair may react faster in another way. Against measurements on small molecules, ωB97M-V missed three of our five marks. Its reaction enthalpies are off by 7 kJ/mol on average (8%) in 27 cases with no transition metal, which passed, and by 20 (24%) in 14 with one, which missed. Its 16 rates of abstraction are off threefold on average, which passed. Its 12 other rates are off twentyfold, and their changes between like cases by 106%, which missed. The worst are its only two of transition metals: Ti(NMe2)4 with NH3 is ten million times too slow, for no known reason, and Fe(CO)4 with H2, which changes spin, 20,000 times too fast. Its 20 activation energies are off by 7 kJ/mol (42%), which missed. In that order CCSD(T), which lacks that Ti case, is off by 6%, 16%, elevenfold, eightfold and 21%. Four more cases have no calculated rate. Nearly all the rates are of silanes and germanes, and none is of Mo, W, Ru, Rh or Ir, nor of an exchange between centres, a silylation, an addition to an oxo or a transfer of O."], "members": [{"member": "Mo(N(CH3)2)4 + (CH3)2NNH2 → Mo(CH3N(CH3)NH)(N(CH3)2)3 + HN(CH3)2", "note": "Its own record has doubts.", "ωB97M-V": 57.5, "PW6B95-D3(BJ)": 61.2, "PBE0-D3(BJ)": 59.0, "r²SCAN-D4": 55.0}, {"member": "Mo(N(CH3)2)4 + (CH3)3CNH2 → Mo((CH3)3CNH)(N(CH3)2)3 + HN(CH3)2", "note": "Its own record has doubts.", "ωB97M-V": 71.7, "PW6B95-D3(BJ)": 74.2, "PBE0-D3(BJ)": 73.8, "r²SCAN-D4": 73.8}, {"member": "Mo(N(CH3)2)4 + Al(CH3)3 → Mo(N(CH3)2)3(CH3) + Al(N(CH3)2)(CH3)2", "note": "Its own record has doubts.", "ωB97M-V": -3.4, "PW6B95-D3(BJ)": -8.6, "PBE0-D3(BJ)": 2.4, "r²SCAN-D4": 2.1}, {"member": "Mo(N(CH3)2)4 + BCl3 → Mo(N(CH3)2)3Cl + BCl2N(CH3)2", "note": "Its own record has doubts.", "ωB97M-V": -110.7, "PW6B95-D3(BJ)": -111.0, "PBE0-D3(BJ)": -97.8, "r²SCAN-D4": -94.0}, {"member": "Mo(N(CH3)2)4 + BH3 → MoH(N(CH3)2)3 + BH2N(CH3)2 (MoH(N(CH3)2)3 as a triplet)", "note": "Its own record has doubts.", "ωB97M-V": -93.4, "PW6B95-D3(BJ)": -98.3, "PBE0-D3(BJ)": -94.8, "r²SCAN-D4": -93.9}, {"member": "Mo(N(CH3)2)4 + CH3CH(CH3)OH → Mo(CH3CH(CH3)O)(N(CH3)2)3 + HN(CH3)2", "ωB97M-V": 7.1, "PW6B95-D3(BJ)": 13.6, "PBE0-D3(BJ)": 10.5, "r²SCAN-D4": 4.0}, {"member": "Mo(N(CH3)2)4 + CH3OH → Mo(N(CH3)2)3(CH3O) + HN(CH3)2", "ωB97M-V": 7.7, "PW6B95-D3(BJ)": 13.2, "PBE0-D3(BJ)": 10.6, "r²SCAN-D4": 3.0}, {"member": "Mo(N(CH3)2)4 + H2O2 → Mo(N(CH3)2)3(OOH) + HN(CH3)2", "note": "Its own record has doubts.", "ωB97M-V": -9.5, "PW6B95-D3(BJ)": -4.9, "PBE0-D3(BJ)": -4.3, "r²SCAN-D4": -18.8}, {"member": "Mo(N(CH3)2)4 + HCl → Mo(N(CH3)2)3Cl + HN(CH3)2", "note": "Its own record has doubts.", "ωB97M-V": -6.7, "PW6B95-D3(BJ)": -7.6, "PBE0-D3(BJ)": -7.1, "r²SCAN-D4": -5.2}, {"member": "Mo(N(CH3)2)4 + N2H4 → Mo(N(CH3)2)3(NH2NH) + HN(CH3)2", "ωB97M-V": 40.5, "PW6B95-D3(BJ)": 44.3, "PBE0-D3(BJ)": 40.7, "r²SCAN-D4": 34.2}, {"member": "Mo(N(CH3)2)4 + Si2H6 → MoH(N(CH3)2)3 + CH3N(CH3)SiH2SiH3 (MoH(N(CH3)2)3 as a triplet)", "note": "Its own record has doubts.", "ωB97M-V": 15.6, "PW6B95-D3(BJ)": 14.9, "PBE0-D3(BJ)": 18.2, "r²SCAN-D4": 15.6}, {"member": "Mo(N(CH3)2)4 + SiH(CH3)3 → MoH(N(CH3)2)3 + Si(CH3)3(N(CH3)2) (MoH(N(CH3)2)3 as a triplet)", "note": "Its own record has doubts.", "ωB97M-V": 36.1, "PW6B95-D3(BJ)": 39.7, "PBE0-D3(BJ)": 47.7, "r²SCAN-D4": 42.2}, {"member": "Mo(N(CH3)2)4 + SiH2Cl2 → Mo(N(CH3)2)3(SiHCl2) + HN(CH3)2", "note": "Its own record has doubts.", "ωB97M-V": 92.6, "PW6B95-D3(BJ)": 85.4, "PBE0-D3(BJ)": 82.1, "r²SCAN-D4": 97.1}, {"member": "Mo(N(CH3)2)4 + SiH2Cl2 → Mo(N(CH3)2)3Cl + SiH2ClN(CH3)2", "ωB97M-V": 18.5, "PW6B95-D3(BJ)": 14.7, "PBE0-D3(BJ)": 26.2, "r²SCAN-D4": 26.9}, {"member": "Mo(N(CH3)2)4 + SiH2I2 → Mo(N(CH3)2)3I + SiH2IN(CH3)2", "note": "Its own record has doubts.", "ωB97M-V": 7.5, "PW6B95-D3(BJ)": -2.4, "PBE0-D3(BJ)": 10.5, "r²SCAN-D4": 20.9}, {"member": "Mo(N(CH3)2)4 + SiH4 → Mo(N(CH3)2)3(SiH3) + HN(CH3)2 (Mo(N(CH3)2)3(SiH3) as a triplet)", "note": "Its own record has doubts.", "ωB97M-V": 117.7, "PW6B95-D3(BJ)": 108.2, "PBE0-D3(BJ)": 99.3, "r²SCAN-D4": 101.3}, {"member": "Mo(N(CH3)2)4 + SiHCl3 → Mo(N(CH3)2)3(SiCl3) + HN(CH3)2", "ωB97M-V": 59.6, "PW6B95-D3(BJ)": 55.4, "PBE0-D3(BJ)": 60.3, "r²SCAN-D4": 76.8}], "agreement": {"margin": 4.0, "all methods": {"on_each_member's_sign": {"agree": 13, "disagree": 0, "too_close_to_tell": 4}, "on_each_pair's_order": {"agree": 117, "disagree": 5, "too_close_to_tell": 14}}, "PW6B95-D3(BJ) against ωB97M-V": {"on_each_member's_sign": {"agree": 15, "disagree": 0, "too_close_to_tell": 2}, "on_each_pair's_order": {"agree": 123, "disagree": 0, "too_close_to_tell": 13}, "mean_difference": -0.965, "mean_absolute_difference_as_percent_of_the_mean_size": 10.2, "mean_absolute_difference_in_changes_between_members_as_percent_of_their_mean_size": 9.7}, "PBE0-D3(BJ) against ωB97M-V": {"on_each_member's_sign": {"agree": 16, "disagree": 0, "too_close_to_tell": 1}, "on_each_pair's_order": {"agree": 127, "disagree": 1, "too_close_to_tell": 8}, "mean_difference": 1.7, "mean_absolute_difference_as_percent_of_the_mean_size": 11.9, "mean_absolute_difference_in_changes_between_members_as_percent_of_their_mean_size": 12.0}, "r²SCAN-D4 against ωB97M-V": {"on_each_member's_sign": {"agree": 14, "disagree": 0, "too_close_to_tell": 3}, "on_each_pair's_order": {"agree": 123, "disagree": 2, "too_close_to_tell": 11}, "mean_difference": 1.92, "mean_absolute_difference_as_percent_of_the_mean_size": 15.6, "mean_absolute_difference_in_changes_between_members_as_percent_of_their_mean_size": 16.2}}}]}